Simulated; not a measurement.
{"material": "C2/c VS₄(11-1) on F-43m AgI(111)B", "family": "junctions of semiconductors and insulators", "design": {"substrate": "AgI", "film": "VS4", "fit": 1}, "method": "One abrupt interface between two stoichiometric slabs in vacuum, at 0 K, with the film strained to the substrate. Indices are on the axes of each space group's standard setting. Each crystal was relaxed beforehand in r²SCAN+rVV10 in VASP. The learned potential PET-MAD ranked its faces and endings, and with D3 chose the arrangement, and but for magnetic metals and some other magnets set the film's thinning and inner displacements and each slab's far face, which DFT holds as they are. r²SCAN+rVV10 in our DFT code (PAW, 480 eV, dipole correction) relaxed up to 6 Å on each side of the interface, and the same atoms of each slab alone, for up to three pairs of endings. The values are those of the pair with the highest work of separation less the cost of its two cuts, which is the potential's less what the bare slabs gain in DFT. Band edges are those of the unstrained bulk crystals in HSE06, plus any spin–orbit shift from r²SCAN in VASP, lined up by the atoms' potentials in each slab's middle, and followed to the interface along any field there.", "check_against_measurements": {"summary": "The valence offsets were compared with published measurements on 103 pairs, whatever face was measured, and the conduction offsets on 40, many of them derived from measured gaps. They were 0.91 and 0.93 eV off (root mean square). Half of the valence offsets were within 0.38 eV, but 19 missed by over 1 eV, and the worst by 3.9 eV. Sorted afterwards, those with a face that is said to be made neutral by a partly filled plane, or with a warning of a field, did no better than predicting no change, and those with a gap of over 6 eV were about 1.2 eV off. The work and the dipole are unchecked. About a fifth of the library was added after this comparison: most of its magnets, ordered alloys and semimetals, every crystal of over 24 atoms, and those with Pr, Nd or a noble gas.", "properties": {"valence offset": {"bar": "missed, with a mean error in a change of 0.92 eV, against a bar of 0.35 and 1.76 for predicting no change", "least_change_taken_as_resolved": "0.95 eV"}, "conduction offset": {"bar": "missed, with a mean error in a change of 0.70 eV, against a bar of 0.35 and 1.42 for predicting no change", "least_change_taken_as_resolved": "0.95 eV"}}}, "warnings": ["Nothing tests how far the two crystals would react in time, or whether this interface could be grown. Other faces, endings or oxygen contents can give very different values."], "caution": "Some of these results are doubtful; see the notes after them.", "substrate": {"formula": "AgI", "space_group": "F-43m", "lattice_lengths_A": [6.512, 6.512, 6.512], "face": "(111)B", "cells_in_the_ending": 4, "outer_planes_before_relaxing": "Ag, I₄ at 2.8 Å", "on_the_relaxed_bare_face": "each element's outermost atom lies at a depth of 0.0 Å for I and 1.1 Å for Ag", "hse06_gap_eV": 2.28, "r2scan_rvv10_gap_without_spin_orbit_coupling_eV": 1.75, "spin_orbit_coupling_included": true, "bare_ionisation_energy_eV": 6.5, "bare_electron_affinity_eV": 4.22}, "film": {"formula": "VS4", "space_group": "C2/c", "lattice_lengths_A": [12.632, 10.431, 6.786], "face": "(11-1)", "cells_in_the_ending": 1, "outer_planes_before_relaxing": "S₃, S₂ at 0.6 Å, S₃ at 1.1 Å, V₄ at 1.9 Å", "on_the_relaxed_bare_face": "each element's outermost atom lies at a depth of 0.0 Å for S and 1.9 Å for V", "note": "The lattice lengths are the unstrained crystal's, and the bare levels the strained film's.", "hse06_gap_eV": 1.56, "r2scan_rvv10_gap_without_spin_orbit_coupling_eV": 1.04, "spin_orbit_coupling_included": false, "bare_ionisation_energy_eV": 5.39, "bare_electron_affinity_eV": 3.83}, "fit": "2 cells of VS₄(11-1) on 8 of AgI(111)B, with [112] along [10-1], in 146.9 Å² and 256 atoms; the film is strained by +2.9% and −3.4% in the plane and +0.7% along its normal", "values": {"valence_offset_eV": -0.04, "conduction_offset_eV": -0.76, "work_of_separation_J_per_m2": 0.21, "shortest_distance_across_A": 2.51, "interface_dipole_eV": -1.14, "alignment": "between types I and II, as the two valence edges are nearly level"}, "standard_errors": {}, "definitions": {"valence_offset_eV": "The film's valence edge less the substrate's.", "conduction_offset_eV": "The film's conduction edge less the substrate's.", "work_of_separation_J_per_m2": "The energy to part the interface into two relaxed slabs, with the film still strained.", "shortest_distance_across_A": "The shortest distance between an atom of the substrate and one of the film.", "interface_dipole_eV": "How far joining raises the film's levels against the substrate's, from where a common vacuum level puts them."}, "search": ["the learned potential PET-MAD, with D3's dispersion, relaxed 32 placings of 2 pairs of endings, and has a work of separation of 0.23 J/m² for this one", "AgI(111)B is made neutral by a partly filled outer plane, and ends, before relaxing and in 4 cells of its face, in Ag, I₄ at 2.8 Å", "VS₄ ends, before relaxing and in one cell of its face, in S₃, S₂ at 0.6 Å, S₃ at 1.1 Å, V₄ at 1.9 Å"], "other_endings": ["in the same DFT with AgI ending in I₃, Ag₄ at 0.9 Å, which ranks 0.16 J/m² behind: valence offset +0.78 eV, conduction offset +0.07 eV, dipole +0.06 eV and work of separation 0.21 J/m², with a bare ionisation energy of 6.11 eV for AgI and S–I nearest across (its joined cell's furthest atom, of Ag, moved 1.54 Å; less sure, for a field in a slab, a rearranged joined cell and a slab that may have changed form)"], "bonding": "shortest distance across 2.51 Å (S–Ag, the film's atom first); contacts within 1.17 times their covalent radii and 0.7 Å of both atoms' shortest: S–Ag 2.0 per nm² at 2.51–2.76 Å", "structure": {"cell_A": [[9.21, 0.0, 0.0], [0.0, 15.952, 0.0], [0.0, 0.0, 56.0]], "symbols": "Ag Ag Ag I I I I Ag Ag Ag Ag I I I I Ag Ag Ag Ag I I I I Ag Ag Ag Ag I I I I Ag Ag Ag Ag I I I I Ag Ag Ag Ag I I I I Ag Ag Ag Ag I I I I Ag Ag Ag Ag I I I I Ag Ag Ag Ag I I I I Ag Ag Ag Ag I I I I Ag Ag Ag Ag I I I I Ag Ag Ag Ag I I I I Ag S S S S S S S S V V V V S S S S S S S S S S S S S S S S V V V V S S S S S S S S S S S S S S S S V V V V S S S S S S S S S S S S S S S S V V V V S S S S S S S S S S S S S S S S V V V V S S S S S S S S S S S S S S S S V V V V S S S S S S S S S S S S S S S S V V V V S S S S S S S S S S S S S S S S V V V V S S S S S S S S", "substrate_atoms": 96, "positions_from_the_learned_potential_A": [[0.08, 0.86, 7.57], [6.9, 5.1, 7.61], [4.44, 0.83, 7.46], [0.18, 6.13, 6.9], [2.27, 2.48, 6.97], [4.42, 6.17, 6.92], [6.87, 2.3, 6.92], [2.31, 1.25, 9.51], [9.21, 5.24, 9.55], [6.91, 1.23, 9.53], [4.6, 5.23, 9.54], [2.3, 6.65, 10.65], [4.6, 2.66, 10.65], [6.91, 6.65, 10.65], [9.21, 2.66, 10.65], [4.6, 2.66, 13.47], [2.3, 6.65, 13.47], [9.21, 2.66, 13.47], [6.91, 6.65, 13.47], [0.0, 0.0, 14.41], [6.91, 3.99, 14.41], [4.6, 0.0, 14.41], [2.3, 3.99, 14.41], [6.91, 3.99, 17.23], [0.0, 0.0, 17.23], [2.3, 3.99, 17.23], [4.6, 0.0, 17.23], [2.3, 1.33, 18.17], [0.0, 5.32, 18.17], [6.91, 1.33, 18.17], [4.6, 5.32, 18.17], [0.0, 5.32, 20.99], [2.3, 1.33, 20.99], [4.6, 5.32, 20.99], [6.91, 1.33, 20.99], [4.61, 2.67, 22.0], [2.3, 6.64, 21.94], [9.21, 2.67, 21.89], [6.91, 6.63, 21.97], [2.27, 6.59, 24.81], [4.61, 2.57, 24.85], [6.92, 6.48, 24.84], [9.03, 2.68, 24.65], [6.88, 3.89, 26.09], [0.02, 0.13, 25.72], [2.2, 3.91, 25.82], [4.47, 15.83, 25.66], [4.54, 5.51, 26.36], [4.68, 8.84, 7.57], [2.29, 13.07, 7.61], [9.04, 8.8, 7.46], [4.79, 14.11, 6.9], [6.87, 10.46, 6.97], [9.02, 14.14, 6.92], [2.27, 10.28, 6.92], [6.92, 9.22, 9.51], [4.6, 13.21, 9.55], [2.3, 9.2, 9.53], [9.21, 13.2, 9.54], [6.91, 14.62, 10.65], [9.21, 10.63, 10.65], [2.3, 14.62, 10.65], [4.6, 10.63, 10.65], [0.0, 10.63, 13.47], [6.91, 14.62, 13.47], [4.6, 10.63, 13.47], [2.3, 14.62, 13.47], [4.6, 7.98, 14.41], [2.3, 11.96, 14.41], [0.0, 7.98, 14.41], [6.91, 11.96, 14.41], [2.3, 11.96, 17.23], [4.6, 7.98, 17.23], [6.91, 11.96, 17.23], [0.0, 7.98, 17.23], [6.91, 9.31, 18.17], [4.6, 13.29, 18.17], [2.3, 9.31, 18.17], [0.0, 13.29, 18.17], [4.6, 13.29, 20.99], [6.91, 9.31, 20.99], [0.0, 13.29, 20.99], [2.3, 9.31, 20.99], [9.21, 10.64, 21.92], [6.91, 14.63, 21.93], [4.6, 10.64, 21.9], [2.3, 14.62, 21.92], [6.92, 14.85, 24.78], [9.15, 10.57, 24.74], [2.13, 14.51, 24.74], [4.35, 10.99, 24.68], [2.11, 11.95, 25.91], [4.6, 8.14, 25.4], [6.83, 12.03, 25.54], [9.2, 7.95, 25.66], [6.96, 12.59, 28.25], [8.26, 0.78, 49.1], [5.47, 10.4, 49.08], [3.44, 12.89, 49.05], [6.74, 11.88, 48.53], [0.28, 13.67, 48.47], [6.95, 15.6, 48.05], [2.51, 11.43, 47.99], [2.42, 0.12, 47.97], [0.17, 15.7, 47.24], [6.89, 9.88, 47.24], [4.76, 11.7, 47.21], [2.26, 13.84, 47.2], [0.01, 13.47, 46.47], [9.15, 10.14, 46.47], [4.7, 13.97, 46.41], [2.17, 15.87, 45.97], [4.92, 9.69, 45.93], [8.21, 0.73, 45.39], [6.19, 11.19, 45.39], [3.41, 12.82, 45.35], [2.36, 10.4, 43.53], [8.78, 12.04, 43.49], [6.74, 14.53, 43.5], [0.82, 13.55, 42.97], [3.6, 15.36, 42.92], [1.06, 9.3, 42.45], [5.82, 13.09, 42.43], [5.76, 9.76, 42.4], [3.5, 9.41, 41.67], [1.01, 11.55, 41.67], [8.07, 13.37, 41.65], [5.59, 15.5, 41.64], [3.33, 15.16, 40.92], [3.26, 11.82, 40.89], [8.03, 15.63, 40.86], [5.49, 9.55, 40.4], [8.26, 11.37, 40.34], [2.35, 10.38, 39.82], [0.3, 12.88, 39.82], [6.73, 14.52, 39.78], [5.7, 12.15, 37.87], [2.91, 13.79, 37.83], [0.86, 0.33, 37.83], [4.16, 15.3, 37.31], [6.93, 9.13, 37.26], [4.4, 11.04, 36.79], [9.16, 14.84, 36.76], [9.1, 11.51, 36.73], [6.83, 11.16, 36.01], [4.35, 13.3, 36.0], [2.19, 15.12, 35.98], [8.93, 9.28, 35.97], [6.67, 8.93, 35.26], [6.59, 13.57, 35.23], [2.15, 9.4, 35.19], [8.83, 11.3, 34.73], [2.38, 13.12, 34.68], [5.68, 12.13, 34.15], [3.64, 14.63, 34.16], [0.86, 0.32, 34.12], [9.02, 13.84, 32.28], [6.22, 15.49, 32.31], [4.2, 9.96, 32.24], [7.5, 8.96, 31.72], [1.03, 10.77, 31.61], [7.73, 12.72, 31.19], [3.24, 0.59, 31.19], [3.2, 13.19, 31.22], [0.98, 12.81, 30.4], [7.58, 14.99, 30.49], [5.55, 8.79, 30.39], [3.05, 10.98, 30.4], [0.85, 10.6, 29.58], [0.6, 15.15, 29.63], [5.52, 11.08, 29.67], [3.0, 13.03, 29.19], [5.62, 14.85, 29.15], [0.04, 13.66, 28.35], [6.96, 0.35, 28.64], [4.22, 9.99, 28.56], [8.26, 8.75, 49.1], [5.47, 2.42, 49.08], [3.44, 4.91, 49.05], [6.74, 3.91, 48.53], [0.28, 5.69, 48.47], [6.95, 7.62, 48.05], [2.51, 3.46, 47.99], [2.42, 8.1, 47.97], [0.17, 7.73, 47.24], [6.89, 1.91, 47.24], [4.76, 3.72, 47.21], [2.26, 5.86, 47.2], [0.01, 5.5, 46.47], [9.15, 2.16, 46.47], [4.7, 5.99, 46.41], [2.17, 7.9, 45.97], [4.92, 1.71, 45.93], [8.21, 8.71, 45.39], [6.19, 3.21, 45.39], [3.41, 4.84, 45.35], [2.36, 2.43, 43.53], [8.78, 4.07, 43.49], [6.74, 6.56, 43.5], [0.82, 5.57, 42.97], [3.6, 7.39, 42.92], [1.06, 1.32, 42.45], [5.82, 5.11, 42.43], [5.76, 1.78, 42.4], [3.5, 1.44, 41.67], [1.01, 3.57, 41.67], [8.07, 5.4, 41.65], [5.59, 7.53, 41.64], [3.33, 7.18, 40.92], [3.26, 3.85, 40.89], [8.03, 7.65, 40.86], [5.49, 1.58, 40.4], [8.26, 3.4, 40.34], [2.35, 2.4, 39.82], [0.3, 4.9, 39.82], [6.73, 6.54, 39.78], [5.7, 4.18, 37.87], [2.91, 5.82, 37.83], [0.86, 8.3, 37.83], [4.16, 7.32, 37.31], [6.93, 1.16, 37.26], [4.4, 3.07, 36.79], [9.16, 6.86, 36.76], [9.1, 3.53, 36.73], [6.83, 3.19, 36.01], [4.35, 5.32, 36.0], [2.19, 7.15, 35.98], [8.93, 1.3, 35.97], [6.67, 0.95, 35.26], [6.59, 5.6, 35.23], [2.15, 1.43, 35.19], [8.83, 3.33, 34.73], [2.38, 5.15, 34.68], [5.68, 4.15, 34.15], [3.64, 6.65, 34.16], [0.86, 8.29, 34.12], [9.01, 5.85, 32.27], [6.23, 7.46, 32.23], [4.15, 2.02, 32.29], [7.48, 1.05, 31.78], [1.01, 2.8, 31.63], [7.72, 4.71, 31.2], [3.27, 8.54, 31.14], [3.18, 5.24, 31.16], [0.93, 4.84, 30.41], [7.65, 6.97, 30.4], [5.51, 0.87, 30.46], [3.03, 3.0, 30.41], [0.81, 2.61, 29.61], [0.69, 7.23, 29.62], [5.46, 3.14, 29.69], [2.93, 5.01, 29.14], [5.68, 6.81, 29.07], [8.96, 5.78, 28.57], [6.96, 8.3, 28.55], [4.2, 2.0, 28.59]], "relaxed_positions_A": [[0.08, 0.86, 7.57], [6.9, 5.1, 7.61], [4.44, 0.83, 7.46], [0.18, 6.13, 6.9], [2.27, 2.48, 6.97], [4.42, 6.17, 6.92], [6.87, 2.3, 6.92], [2.31, 1.25, 9.51], [9.21, 5.24, 9.55], [6.91, 1.23, 9.53], [4.6, 5.23, 9.54], [2.3, 6.65, 10.65], [4.6, 2.66, 10.65], [6.91, 6.65, 10.65], [9.21, 2.66, 10.65], [4.6, 2.66, 13.47], [2.3, 6.65, 13.47], [9.21, 2.66, 13.47], [6.91, 6.65, 13.47], [0.0, 0.0, 14.41], [6.91, 3.99, 14.41], [4.6, 0.0, 14.41], [2.3, 3.99, 14.41], [6.91, 3.99, 17.23], [0.0, 0.0, 17.23], [2.3, 3.99, 17.23], [4.6, 0.0, 17.23], [2.3, 1.33, 18.17], [0.0, 5.32, 18.17], [6.91, 1.33, 18.17], [4.6, 5.32, 18.17], [0.0, 5.32, 20.99], [2.3, 1.33, 20.99], [4.6, 5.32, 20.99], [6.91, 1.33, 20.99], [4.61, 2.67, 22.04], [2.3, 6.63, 21.93], [9.21, 2.67, 21.87], [6.91, 6.63, 21.98], [2.24, 6.57, 24.76], [4.57, 2.6, 24.9], [6.99, 6.53, 24.84], [9.04, 2.63, 24.61], [6.95, 3.89, 26.07], [0.07, 0.11, 25.72], [2.13, 3.91, 25.88], [4.51, 15.84, 25.64], [4.56, 5.35, 25.92], [4.68, 8.84, 7.57], [2.29, 13.07, 7.61], [9.04, 8.8, 7.46], [4.79, 14.11, 6.9], [6.87, 10.46, 6.97], [9.02, 14.14, 6.92], [2.27, 10.28, 6.92], [6.92, 9.22, 9.51], [4.6, 13.21, 9.55], [2.3, 9.2, 9.53], [9.21, 13.2, 9.54], [6.91, 14.62, 10.65], [9.21, 10.63, 10.65], [2.3, 14.62, 10.65], [4.6, 10.63, 10.65], [0.0, 10.63, 13.47], [6.91, 14.62, 13.47], [4.6, 10.63, 13.47], [2.3, 14.62, 13.47], [4.6, 7.98, 14.41], [2.3, 11.96, 14.41], [0.0, 7.98, 14.41], [6.91, 11.96, 14.41], [2.3, 11.96, 17.23], [4.6, 7.98, 17.23], [6.91, 11.96, 17.23], [0.0, 7.98, 17.23], [6.91, 9.31, 18.17], [4.6, 13.29, 18.17], [2.3, 9.31, 18.17], [0.0, 13.29, 18.17], [4.6, 13.29, 20.99], [6.91, 9.31, 20.99], [0.0, 13.29, 20.99], [2.3, 9.31, 20.99], [9.21, 10.64, 21.91], [6.91, 14.62, 21.92], [4.6, 10.64, 21.93], [2.3, 14.61, 21.91], [6.96, 14.88, 24.76], [9.31, 10.56, 24.71], [2.19, 14.5, 24.72], [4.37, 10.98, 24.7], [2.16, 11.98, 25.98], [4.6, 8.11, 25.45], [6.91, 12.01, 25.48], [9.23, 7.97, 25.7], [6.61, 12.63, 28.08], [8.25, 0.66, 49.17], [5.47, 10.29, 49.14], [3.44, 12.77, 49.12], [6.74, 11.77, 48.59], [0.27, 13.56, 48.54], [6.95, 15.48, 48.11], [2.51, 11.32, 48.06], [2.42, 0.01, 48.03], [0.17, 15.59, 47.31], [6.89, 9.77, 47.31], [4.76, 11.59, 47.28], [2.26, 13.73, 47.26], [0.01, 13.36, 46.53], [9.15, 10.02, 46.53], [4.7, 13.85, 46.47], [2.17, 15.76, 46.03], [4.92, 9.58, 45.99], [8.21, 0.62, 45.46], [6.19, 11.08, 45.45], [3.4, 12.71, 45.42], [2.36, 10.29, 43.6], [8.78, 11.93, 43.55], [6.73, 14.42, 43.56], [0.82, 13.44, 43.04], [3.6, 15.25, 42.98], [1.06, 9.18, 42.52], [5.82, 12.97, 42.49], [5.76, 9.65, 42.46], [3.5, 9.3, 41.74], [1.01, 11.44, 41.73], [8.07, 13.26, 41.71], [5.59, 15.39, 41.7], [3.33, 15.04, 40.98], [3.26, 11.71, 40.95], [8.03, 15.52, 40.92], [5.49, 9.44, 40.46], [8.26, 11.26, 40.4], [2.35, 10.27, 39.88], [0.3, 12.76, 39.88], [6.73, 14.41, 39.84], [5.69, 12.04, 37.93], [2.91, 13.68, 37.89], [0.86, 0.22, 37.89], [4.16, 15.18, 37.37], [6.93, 9.02, 37.32], [4.4, 10.93, 36.85], [9.16, 14.72, 36.82], [9.09, 11.39, 36.8], [6.83, 11.05, 36.07], [4.35, 13.18, 36.07], [2.19, 15.01, 36.05], [8.93, 9.16, 36.04], [6.67, 8.82, 35.32], [6.59, 13.46, 35.29], [2.15, 9.29, 35.26], [8.83, 11.19, 34.8], [2.38, 13.01, 34.74], [5.68, 12.01, 34.22], [3.64, 14.51, 34.22], [0.86, 0.2, 34.18], [8.98, 13.82, 32.28], [6.2, 15.44, 32.25], [4.17, 9.95, 32.26], [7.47, 8.93, 31.77], [1.0, 10.77, 31.61], [7.71, 12.7, 31.18], [3.26, 0.59, 31.15], [3.16, 13.19, 31.2], [0.95, 12.82, 30.42], [7.65, 14.99, 30.44], [5.53, 8.78, 30.41], [3.02, 10.98, 30.41], [0.81, 10.61, 29.59], [0.7, 15.22, 29.68], [5.48, 11.08, 29.7], [2.97, 13.0, 29.18], [5.7, 14.89, 29.05], [-0.13, 13.79, 28.52], [7.02, 0.42, 28.61], [4.2, 9.96, 28.58], [8.25, 8.64, 49.17], [5.47, 2.31, 49.14], [3.44, 4.8, 49.12], [6.74, 3.79, 48.59], [0.27, 5.58, 48.54], [6.95, 7.51, 48.11], [2.51, 3.34, 48.06], [2.42, 7.99, 48.03], [0.17, 7.61, 47.31], [6.89, 1.79, 47.31], [4.76, 3.61, 47.28], [2.26, 5.75, 47.26], [0.01, 5.38, 46.53], [9.15, 2.05, 46.53], [4.7, 5.88, 46.47], [2.17, 7.78, 46.03], [4.92, 1.6, 45.99], [8.21, 8.6, 45.46], [6.19, 3.1, 45.45], [3.4, 4.73, 45.42], [2.36, 2.31, 43.6], [8.78, 3.96, 43.55], [6.73, 6.44, 43.56], [0.82, 5.46, 43.04], [3.6, 7.27, 42.98], [1.06, 1.21, 42.52], [5.82, 5.0, 42.49], [5.76, 1.67, 42.46], [3.5, 1.32, 41.74], [1.01, 3.46, 41.73], [8.07, 5.29, 41.71], [5.59, 7.41, 41.7], [3.33, 7.07, 40.98], [3.26, 3.73, 40.95], [8.03, 7.54, 40.92], [5.49, 1.46, 40.46], [8.26, 3.28, 40.4], [2.35, 2.29, 39.88], [0.3, 4.79, 39.88], [6.73, 6.43, 39.84], [5.69, 4.06, 37.93], [2.91, 5.7, 37.89], [0.86, 8.19, 37.89], [4.16, 7.21, 37.37], [6.93, 1.04, 37.32], [4.4, 2.96, 36.85], [9.16, 6.75, 36.82], [9.09, 3.42, 36.8], [6.83, 3.07, 36.07], [4.35, 5.21, 36.07], [2.19, 7.03, 36.05], [8.93, 1.19, 36.04], [6.67, 0.84, 35.32], [6.59, 5.48, 35.29], [2.15, 1.31, 35.26], [8.83, 3.21, 34.8], [2.38, 5.03, 34.74], [5.68, 4.04, 34.22], [3.64, 6.54, 34.22], [0.86, 8.18, 34.18], [8.98, 5.83, 32.28], [6.18, 7.43, 32.24], [4.18, 1.99, 32.28], [7.49, 0.99, 31.79], [1.02, 2.79, 31.62], [7.71, 4.69, 31.18], [3.24, 8.55, 31.15], [3.16, 5.23, 31.17], [0.94, 4.83, 30.42], [7.65, 6.98, 30.42], [5.54, 0.87, 30.44], [3.04, 3.01, 30.41], [0.83, 2.62, 29.6], [0.7, 7.23, 29.66], [5.48, 3.15, 29.71], [2.94, 5.02, 29.15], [5.7, 6.83, 29.06], [8.97, 5.81, 28.59], [6.98, 8.34, 28.59], [4.25, 2.03, 28.57]], "largest_force_eV_per_A": 0.065}, "notes_on_the_results": {"known_limit": "No atom of AgI moved so far in the joined cell, so that slab may have rearranged differently there, or not at all. Our DFT code often warns that a k-mesh, which is shifted off Γ, lacks the crystal's symmetry. For 107 bulk crystals with that warning, the HSE06 gaps were within 0.1 eV of VASP's. Its effect on the slabs is untested.", "warnings": ["AgI's bare levels, and so the dipole, are those of its partly filled plane, and may be far from a real surface's. So may the line-up, where the crystals hardly bond.", "The joined cell has rearranged, moving an atom of Ag in AgI by 3.7 Å, and another search could end elsewhere.", "Alone, the slab of AgI has rearranged, moving an atom of Ag by 4.7 Å, much as in the joined cell. Its bare levels are that slab's, and the work is measured against it."]}, "run_times": ["structure search with the learned potential PET-MAD and D3 (256 atoms): 776 s on 16 vCPUs (AMD EPYC).", "r²SCAN+rVV10 potentials and edges of a bulk crystal in our DFT code, 2 runs (2 to 20 atoms): 6 to 10 s each on 16 vCPUs (AMD EPYC).", "HSE06 band edges of a bulk crystal in our DFT code, 2 runs (2 to 20 atoms): 8 to 15 s each on 16 vCPUs (AMD EPYC).", "r²SCAN+rVV10 relaxation of a slab in our DFT code, 5 runs (96 to 256 atoms): 148 to 3,100 s each on 16 vCPUs (Intel Xeon).", "r²SCAN+rVV10 single point of a slab in our DFT code, 5 runs (96 to 256 atoms): 61 to 1,237 s each on 16 vCPUs (Intel Xeon)."]}